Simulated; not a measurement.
{"material": "Ima2 Sr₂In₂O₅(100) on Fm-3m ThO₂(110)", "family": "junctions of semiconductors and insulators", "design": {"substrate": "ThO2", "film": "Sr2In2O5", "fit": 1}, "method": "One abrupt interface between two stoichiometric slabs in vacuum, at 0 K, with the film strained to the substrate. Indices are on the axes of each space group's standard setting. Each crystal was relaxed beforehand in r²SCAN+rVV10 in VASP. The learned potential PET-MAD ranked its faces and endings, and with D3 chose the arrangement, and but for magnetic metals and some other magnets set the film's thinning and inner displacements and each slab's far face, which DFT holds as they are. r²SCAN+rVV10 in our DFT code (PAW, 480 eV, dipole correction) relaxed up to 6 Å on each side of the interface, and the same atoms of each slab alone, for up to three pairs of endings. The values are those of the pair with the highest work of separation less the cost of its two cuts, which is the potential's less what the bare slabs gain in DFT. That pair's bare film is then compared, by its shape, with a table, made once beforehand, of the substrates that this library's calculations relaxed for the same cut of its face. Here the most like of them lies clearly above the lowest in a cell that tiles this one, of those with no more paired anions. So the film is also started from that lowest slab, strained to fit, and relaxed and run in the same way as the search's. It ends 0.35 J/m² lower, so the work of separation, the film's bare levels and the dipole are that film's. The field that carries the film's band edges to the interface in the joined cell is still fitted with the search's own film. Band edges are those of the unstrained bulk crystals in HSE06, plus any spin–orbit shift, lined up by the atoms' potentials in each slab's middle, and followed to the interface along any field there. The spin–orbit shifts of ThO₂ and Sr₂In₂O₅ are from r²SCAN in VASP. For Sr₂In₂O₅, VASP's first run ended with a residual of over 0.02 in its density, so the shifts are a second's, which left the kinetic energy's density unmixed.", "check_against_measurements": {"summary": "The valence offsets were compared with published measurements on 103 pairs, whatever face was measured, and the conduction offsets on 40, many of them derived from measured gaps. They were 0.91 and 0.93 eV off (root mean square). Half of the valence offsets were within 0.38 eV, but 19 missed by over 1 eV, and the worst by 3.9 eV. Sorted afterwards, those with a face that is said to be made neutral by a partly filled plane, or with a warning of a field, did no better than predicting no change, and those with a gap of over 6 eV were about 1.2 eV off. The work and the dipole are unchecked. About a fifth of the library was added after this comparison: most of its magnets, ordered alloys and semimetals, every crystal of over 24 atoms, and those with Pr, Nd or a noble gas.", "properties": {"valence offset": {"bar": "missed, with a mean error in a change of 0.92 eV, against a bar of 0.35 and 1.76 for predicting no change", "least_change_taken_as_resolved": "0.95 eV"}, "conduction offset": {"bar": "missed, with a mean error in a change of 0.70 eV, against a bar of 0.35 and 1.42 for predicting no change", "least_change_taken_as_resolved": "0.95 eV"}}}, "known_limit": "Our DFT code often warns that a k-mesh, which is shifted off Γ, lacks the crystal's symmetry. For 107 bulk crystals with that warning, the HSE06 gaps were within 0.1 eV of VASP's. Its effect on the slabs is untested.", "warnings": ["Nothing tests how far the two crystals would react in time, or whether this interface could be grown. Other faces, endings or oxygen contents can give very different values."], "caution": "Some of these results are doubtful; see the notes after them.", "substrate": {"formula": "ThO2", "space_group": "Fm-3m", "lattice_lengths_A": [5.59, 5.59, 5.59], "face": "(110)", "cells_in_the_ending": 1, "outer_planes_before_relaxing": "ThO₂, ThO₂ at 2.0 Å", "on_the_relaxed_bare_face": "each element's outermost atom lies at a depth of 0.0 Å for O and 0.1 Å for Th", "hse06_gap_eV": 6.03, "r2scan_rvv10_gap_without_spin_orbit_coupling_eV": 4.88, "spin_orbit_coupling_included": true, "bare_ionisation_energy_eV": 5.78, "bare_electron_affinity_eV": -0.24}, "film": {"formula": "Sr2In2O5", "space_group": "Ima2", "lattice_lengths_A": [15.853, 6.059, 5.819], "face": "(100)", "cells_in_the_ending": 1, "outer_planes_before_relaxing": "InO, O₂ at 1.8 Å, Sr₂ at 2.3 Å (the cut goes through a plane of In₂O₂, and leaves it partly filled, with InO)", "on_the_relaxed_bare_face": "each element's outermost atom lies at a depth of 0.0 Å for Sr, 0.4 Å for O and 1.4 Å for In", "note": "The lattice lengths are the unstrained crystal's, and the bare levels the strained film's.", "hse06_gap_eV": 2.3, "r2scan_rvv10_gap_without_spin_orbit_coupling_eV": 1.4, "spin_orbit_coupling_included": true, "bare_ionisation_energy_eV": 4.25, "bare_electron_affinity_eV": 1.96}, "fit": "2 cells of Sr₂In₂O₅(100) on 3 of ThO₂(110), with [001] along [001], in 66.3 Å² and 198 atoms; the film is strained by −2.1% and −4.0% in the plane and +3.3% along its normal", "values": {"valence_offset_eV": 0.8, "conduction_offset_eV": -2.93, "work_of_separation_J_per_m2": 1.72, "shortest_distance_across_A": 2.09, "interface_dipole_eV": -0.73, "alignment": "straddling (type I), with the lower conduction edge in Sr₂In₂O₅ and the higher valence edge in Sr₂In₂O₅"}, "standard_errors": {}, "definitions": {"valence_offset_eV": "The film's valence edge less the substrate's.", "conduction_offset_eV": "The film's conduction edge less the substrate's.", "work_of_separation_J_per_m2": "The energy to part the interface into two relaxed slabs, with the film still strained.", "shortest_distance_across_A": "The shortest distance between an atom of the substrate and one of the film.", "interface_dipole_eV": "How far joining raises the film's levels against the substrate's, from where a common vacuum level puts them."}, "search": ["the learned potential PET-MAD, with D3's dispersion, relaxed 32 placings, and has a work of separation of 2.23 J/m² for this one, against its own bare slabs", "ThO₂ ends, before relaxing and in one cell of its face, in ThO₂, ThO₂ at 2.0 Å", "Sr₂In₂O₅ ends, before relaxing and in one cell of its face, in InO, O₂ at 1.8 Å, Sr₂ at 2.3 Å (the cut goes through a plane of In₂O₂, and leaves it partly filled, with InO)"], "other_endings": [], "bonding": "shortest distance across 2.09 Å (In–O, the film's atom first); contacts within 1.17 times their covalent radii and 0.7 Å of both atoms' shortest: In–O 6.0 per nm² at 2.09–2.16 Å, O–Th 6.0 per nm² at 2.20–2.52 Å, Sr–O 3.0 per nm² at 2.62–2.85 Å", "structure": {"cell_A": [[0.0, 5.59, 0.0], [-11.857, 0.0, 0.0], [0.0, 0.0, 57.6]], "symbols": "Th O O Th O O Th O O Th O O Th O O Th O O Th O O Th O O Th O O Th O O Th O O Th O O Th O O Th O O Th O O Th O O Th O O Th O O Th O O Th O O Th O O Th O O Th O O Th O O Th O O Th O O Th O O Th O O Th O O Th O O In O O O Sr Sr O O In In O O Sr Sr O O In In O O O O Sr Sr O O In In O O Sr Sr O O In In O O O O Sr Sr O O In In O O Sr Sr O O In O In O O O Sr Sr O O In In O O Sr Sr O O In In O O O O Sr Sr O O In In O O Sr Sr O O In In O O O O Sr Sr O O In In O O Sr Sr O O In O", "substrate_atoms": 90, "positions_from_the_learned_potential_A": [[-5.92, 2.79, 6.9], [-7.9, 4.1, 6.8], [-7.9, 1.47, 6.8], [-7.9, 5.59, 8.57], [-5.93, 1.41, 8.7], [-5.93, 4.17, 8.7], [-5.93, 2.79, 10.69], [-7.91, 4.19, 10.67], [-7.91, 1.4, 10.67], [-7.9, 0.0, 12.64], [-5.93, 1.4, 12.64], [-5.93, 4.19, 12.64], [-5.93, 2.79, 14.62], [-7.9, 4.19, 14.62], [-7.9, 1.4, 14.62], [-7.9, 0.0, 16.6], [-5.93, 1.4, 16.6], [-5.93, 4.19, 16.6], [-5.93, 2.79, 18.57], [-7.9, 4.19, 18.57], [-7.9, 1.4, 18.57], [-7.91, 0.0, 20.56], [-5.92, 1.39, 20.51], [-5.91, 4.18, 20.58], [-5.94, 2.78, 22.54], [-7.95, 4.18, 22.48], [-7.84, 1.38, 22.51], [-7.98, 5.55, 24.52], [-5.95, 1.38, 24.64], [-6.0, 4.18, 24.45], [-1.97, 2.79, 6.9], [-3.95, 4.1, 6.8], [-3.95, 1.47, 6.8], [-3.95, 5.59, 8.57], [-1.97, 1.41, 8.7], [-1.98, 4.17, 8.7], [-1.97, 2.79, 10.69], [-3.95, 4.19, 10.67], [-3.95, 1.4, 10.67], [-3.95, 0.0, 12.64], [-1.98, 1.4, 12.64], [-1.98, 4.19, 12.64], [-1.98, 2.79, 14.62], [-3.95, 4.19, 14.62], [-3.95, 1.4, 14.62], [-3.95, 0.0, 16.6], [-1.98, 1.4, 16.6], [-1.98, 4.19, 16.6], [-1.98, 2.79, 18.57], [-3.95, 4.19, 18.57], [-3.95, 1.4, 18.57], [-3.96, 0.0, 20.59], [-2.0, 1.41, 20.55], [-2.0, 4.2, 20.53], [-2.0, 2.8, 22.51], [-3.91, 4.22, 22.61], [-4.03, 1.41, 22.54], [-3.95, 0.03, 24.67], [-1.95, 1.25, 24.24], [-1.86, 4.12, 24.63], [-9.88, 2.79, 6.9], [-11.86, 4.1, 6.8], [-11.86, 1.47, 6.8], [-11.86, 5.59, 8.57], [-9.88, 1.41, 8.7], [-9.88, 4.17, 8.7], [-9.88, 2.79, 10.69], [-0.0, 4.19, 10.67], [-0.0, 1.4, 10.67], [0.0, 0.0, 12.64], [-9.88, 1.4, 12.64], [-9.88, 4.19, 12.64], [-9.88, 2.79, 14.62], [0.0, 4.19, 14.62], [-11.86, 1.4, 14.62], [-11.86, 0.0, 16.6], [-9.88, 1.4, 16.6], [-9.88, 4.19, 16.6], [-9.88, 2.79, 18.57], [-11.86, 4.19, 18.57], [0.0, 1.4, 18.57], [-11.84, 5.59, 20.53], [-9.86, 1.4, 20.53], [-9.89, 4.2, 20.52], [-9.85, 2.79, 22.57], [-0.01, 4.17, 22.45], [-11.82, 1.39, 22.45], [-11.75, 0.0, 24.35], [-9.82, 1.34, 24.34], [-9.93, 4.12, 24.58], [-6.86, 3.03, 50.54], [-8.75, 2.99, 50.8], [-0.12, 3.0, 48.72], [-9.91, 0.09, 48.56], [-0.39, 0.24, 48.09], [-9.52, 3.1, 48.4], [-7.94, 1.63, 46.69], [-7.96, 4.42, 46.66], [-0.57, 3.04, 46.34], [-9.47, 0.24, 46.51], [-10.93, 1.67, 46.12], [-11.02, 4.49, 46.05], [-6.66, 0.31, 44.65], [-9.38, 3.09, 44.65], [-6.97, 2.87, 44.16], [-9.07, 0.08, 44.16], [-9.83, 0.48, 42.32], [-0.28, 3.28, 42.32], [-10.15, 2.57, 42.32], [-11.82, 5.37, 42.32], [-9.07, 0.09, 40.48], [-6.97, 2.88, 40.48], [-9.38, 3.09, 39.99], [-6.65, 0.31, 39.99], [-10.99, 4.46, 38.5], [-10.95, 1.67, 38.5], [-9.49, 0.26, 38.23], [-0.6, 3.05, 38.23], [-7.98, 4.47, 37.96], [-8.04, 1.67, 37.96], [-9.62, 3.11, 36.47], [-0.49, 0.3, 36.47], [-9.93, 0.08, 35.97], [-0.18, 2.88, 35.98], [-6.87, 3.27, 34.14], [-9.17, 0.48, 34.14], [-7.19, 5.36, 34.14], [-8.85, 2.58, 34.14], [-0.18, 2.88, 32.3], [-9.93, 0.08, 32.3], [-0.49, 0.23, 31.86], [-9.58, 3.18, 31.76], [-8.04, 1.69, 30.56], [-7.94, 4.58, 30.1], [-0.52, 3.01, 29.91], [-9.49, 0.33, 30.09], [-10.78, 1.75, 29.25], [-11.1, 4.63, 29.98], [-6.43, 0.11, 28.12], [-9.67, 2.33, 26.89], [-6.83, 2.79, 27.7], [-8.33, 0.32, 26.64], [-1.64, 2.54, 25.99], [-0.02, 1.19, 26.27], [-0.93, 3.03, 50.54], [-2.83, 2.99, 50.8], [-6.05, 3.0, 48.72], [-3.98, 0.09, 48.56], [-6.32, 0.24, 48.09], [-3.59, 3.1, 48.4], [-2.01, 1.63, 46.69], [-2.04, 4.42, 46.66], [-6.5, 3.04, 46.34], [-3.55, 0.24, 46.51], [-5.01, 1.67, 46.12], [-5.09, 4.49, 46.05], [-0.73, 0.31, 44.65], [-3.45, 3.09, 44.65], [-1.04, 2.87, 44.16], [-3.14, 0.08, 44.16], [-3.9, 0.48, 42.32], [-6.21, 3.28, 42.32], [-4.22, 2.57, 42.32], [-5.89, 5.37, 42.32], [-3.14, 0.09, 40.48], [-1.04, 2.88, 40.48], [-3.45, 3.09, 39.99], [-0.72, 0.31, 39.99], [-5.07, 4.46, 38.5], [-5.02, 1.67, 38.5], [-3.57, 0.26, 38.23], [-6.53, 3.05, 38.23], [-2.05, 4.47, 37.96], [-2.11, 1.67, 37.96], [-3.69, 3.11, 36.47], [-6.42, 0.3, 36.47], [-4.0, 0.08, 35.97], [-6.11, 2.88, 35.98], [-0.94, 3.27, 34.14], [-3.24, 0.48, 34.14], [-1.26, 5.36, 34.14], [-2.92, 2.58, 34.14], [-6.11, 2.88, 32.3], [-4.0, 0.08, 32.3], [-6.46, 0.26, 31.79], [-3.77, 3.07, 31.86], [-1.97, 1.52, 30.04], [-2.14, 4.33, 30.34], [-6.63, 2.99, 29.89], [-3.57, 0.22, 30.25], [-5.01, 1.61, 29.79], [-5.06, 4.41, 29.88], [-0.66, 0.17, 28.33], [-3.52, 3.12, 28.48], [-1.15, 3.44, 27.78], [-4.47, 4.66, 26.69], [-5.55, 2.9, 26.1], [-3.65, 1.84, 26.34]], "relaxed_positions_A": [[-5.92, 2.79, 6.9], [-7.9, 4.1, 6.8], [-7.9, 1.47, 6.8], [-7.9, 5.59, 8.57], [-5.93, 1.41, 8.7], [-5.93, 4.17, 8.7], [-5.93, 2.79, 10.69], [-7.91, 4.19, 10.67], [-7.91, 1.4, 10.67], [-7.9, 0.0, 12.64], [-5.93, 1.4, 12.64], [-5.93, 4.19, 12.64], [-5.93, 2.79, 14.62], [-7.9, 4.19, 14.62], [-7.9, 1.4, 14.62], [-7.9, 0.0, 16.6], [-5.93, 1.4, 16.6], [-5.93, 4.19, 16.6], [-5.93, 2.79, 18.57], [-7.9, 4.19, 18.57], [-7.9, 1.4, 18.57], [-7.91, -0.0, 20.55], [-5.92, 1.39, 20.53], [-5.91, 4.18, 20.58], [-5.94, 2.79, 22.52], [-7.94, 4.17, 22.5], [-7.84, 1.39, 22.52], [-7.98, 5.56, 24.5], [-5.94, 1.37, 24.67], [-6.01, 4.17, 24.48], [-1.97, 2.79, 6.9], [-3.95, 4.1, 6.8], [-3.95, 1.47, 6.8], [-3.95, 5.59, 8.57], [-1.97, 1.41, 8.7], [-1.98, 4.17, 8.7], [-1.97, 2.79, 10.69], [-3.95, 4.19, 10.67], [-3.95, 1.4, 10.67], [-3.95, 0.0, 12.64], [-1.98, 1.4, 12.64], [-1.98, 4.19, 12.64], [-1.98, 2.79, 14.62], [-3.95, 4.19, 14.62], [-3.95, 1.4, 14.62], [-3.95, 0.0, 16.6], [-1.98, 1.4, 16.6], [-1.98, 4.19, 16.6], [-1.98, 2.79, 18.57], [-3.95, 4.19, 18.57], [-3.95, 1.4, 18.57], [-3.96, 0.0, 20.57], [-1.99, 1.4, 20.56], [-2.0, 4.19, 20.54], [-2.0, 2.79, 22.49], [-3.91, 4.21, 22.62], [-4.02, 1.41, 22.55], [-3.94, 0.03, 24.64], [-1.96, 1.27, 24.29], [-1.86, 4.14, 24.67], [-9.88, 2.79, 6.9], [-11.86, 4.1, 6.8], [-11.86, 1.47, 6.8], [-11.86, 5.59, 8.57], [-9.88, 1.41, 8.7], [-9.88, 4.17, 8.7], [-9.88, 2.79, 10.69], [-0.0, 4.19, 10.67], [-0.0, 1.4, 10.67], [0.0, 0.0, 12.64], [-9.88, 1.4, 12.64], [-9.88, 4.19, 12.64], [-9.88, 2.79, 14.62], [0.0, 4.19, 14.62], [-11.86, 1.4, 14.62], [-11.86, 0.0, 16.6], [-9.88, 1.4, 16.6], [-9.88, 4.19, 16.6], [-9.88, 2.79, 18.57], [-11.86, 4.19, 18.57], [0.0, 1.4, 18.57], [-11.84, 5.58, 20.52], [-9.86, 1.39, 20.54], [-9.89, 4.2, 20.53], [-9.86, 2.78, 22.55], [-0.01, 4.17, 22.48], [-11.83, 1.39, 22.48], [-11.76, 0.0, 24.37], [-9.83, 1.33, 24.38], [-9.93, 4.13, 24.59], [-6.86, 3.06, 50.56], [-8.76, 3.02, 50.82], [-0.12, 3.03, 48.74], [-9.91, 0.12, 48.58], [-0.39, 0.27, 48.11], [-9.52, 3.13, 48.43], [-7.94, 1.66, 46.71], [-7.97, 4.45, 46.68], [-0.57, 3.07, 46.36], [-9.48, 0.27, 46.53], [-10.94, 1.7, 46.14], [-11.02, 4.52, 46.07], [-6.66, 0.34, 44.68], [-9.38, 3.12, 44.67], [-6.97, 2.9, 44.18], [-9.07, 0.11, 44.18], [-9.83, 0.51, 42.34], [-0.28, 3.31, 42.34], [-10.15, 2.6, 42.34], [-11.82, 5.4, 42.34], [-9.07, 0.12, 40.5], [-6.97, 2.91, 40.5], [-9.38, 3.12, 40.01], [-6.65, 0.34, 40.01], [-11.0, 4.49, 38.52], [-10.95, 1.7, 38.52], [-9.5, 0.29, 38.25], [-0.6, 3.08, 38.25], [-7.98, 4.5, 37.98], [-8.04, 1.7, 37.98], [-9.62, 3.14, 36.49], [-0.49, 0.33, 36.49], [-9.93, 0.11, 35.99], [-0.18, 2.91, 36.0], [-6.87, 3.3, 34.16], [-9.17, 0.51, 34.16], [-7.19, 5.39, 34.16], [-8.85, 2.61, 34.16], [-0.18, 2.91, 32.32], [-9.93, 0.11, 32.32], [-0.49, 0.26, 31.86], [-9.6, 3.22, 31.76], [-8.05, 1.73, 30.6], [-7.93, 4.62, 30.11], [-0.52, 3.05, 29.9], [-9.48, 0.36, 30.07], [-10.78, 1.79, 29.28], [-11.11, 4.67, 30.02], [-6.4, 0.13, 28.08], [-9.68, 2.34, 26.79], [-6.79, 2.77, 27.71], [-8.33, 0.3, 26.65], [-1.67, 2.55, 26.01], [-0.04, 1.21, 26.31], [-0.93, 3.06, 50.56], [-2.83, 3.02, 50.82], [-6.05, 3.03, 48.74], [-3.99, 0.12, 48.58], [-6.32, 0.27, 48.11], [-3.59, 3.13, 48.43], [-2.01, 1.66, 46.71], [-2.04, 4.45, 46.68], [-6.5, 3.07, 46.36], [-3.55, 0.27, 46.53], [-5.01, 1.7, 46.14], [-5.09, 4.52, 46.07], [-0.73, 0.34, 44.68], [-3.45, 3.12, 44.67], [-1.04, 2.9, 44.18], [-3.14, 0.11, 44.18], [-3.9, 0.51, 42.34], [-6.21, 3.31, 42.34], [-4.22, 2.6, 42.34], [-5.89, 5.4, 42.34], [-3.15, 0.12, 40.5], [-1.04, 2.91, 40.5], [-3.45, 3.12, 40.01], [-0.73, 0.34, 40.01], [-5.07, 4.49, 38.52], [-5.02, 1.7, 38.52], [-3.57, 0.29, 38.25], [-6.53, 3.08, 38.25], [-2.06, 4.5, 37.98], [-2.11, 1.7, 37.98], [-3.69, 3.14, 36.49], [-6.42, 0.33, 36.49], [-4.0, 0.11, 35.99], [-6.11, 2.91, 36.0], [-0.94, 3.3, 34.16], [-3.25, 0.51, 34.16], [-1.26, 5.39, 34.16], [-2.93, 2.61, 34.16], [-6.11, 2.91, 32.32], [-4.0, 0.11, 32.32], [-6.47, 0.28, 31.79], [-3.78, 3.08, 31.87], [-1.97, 1.55, 30.07], [-2.14, 4.36, 30.37], [-6.65, 3.01, 29.86], [-3.58, 0.24, 30.27], [-5.01, 1.64, 29.84], [-5.07, 4.43, 29.91], [-0.68, 0.21, 28.35], [-3.53, 3.14, 28.5], [-1.16, 3.47, 27.8], [-4.45, 4.65, 26.7], [-5.52, 2.9, 26.1], [-3.64, 1.81, 26.41]], "largest_force_eV_per_A": 0.044}, "notes_on_the_results": {"warnings": ["The slab of Sr₂In₂O₅ carries a field, by which its levels are put 0.29 eV lower at the interface than in its middle. The values are less sure for that.", "Alone, the slab of Sr₂In₂O₅ has states deep in its gap, as a face that isn't fully reconstructed does. Its bare levels, the dipole and the work may therefore be far from a real surface's, and so may the line-up where the crystals hardly bond.", "The joined cell has next to no gap in r²SCAN, so the offsets depend on how the states there are filled.", "The joined cell has rearranged, moving an atom of O in Sr₂In₂O₅ by 2.3 Å, and another search could end elsewhere.", "Alone, the slab of Sr₂In₂O₅ has rearranged, moving an atom of Sr by 3.4 Å. Its bare levels are that slab's, and the work is measured against it.", "The joined cell is the search's own, and wasn't started again from the lower bare film, so it may not be the lowest. A lower one would have a higher work, and could have another line-up and dipole.", "The comparison with measurements had each search's own bare slabs and joined cell, so it doesn't test a work that is found this way."]}, "run_times": ["structure search with the learned potential PET-MAD and D3 (198 atoms): 809 s on 16 vCPUs (AMD EPYC).", "r²SCAN+rVV10 potentials and edges of a bulk crystal in our DFT code, 2 runs (3 to 18 atoms): 4 to 13 s each on 16 vCPUs (AMD EPYC).", "HSE06 band edges of a bulk crystal in our DFT code (3 atoms): 6 s on 16 vCPUs (AMD EPYC).", "HSE06 band edges of a bulk crystal in our DFT code (18 atoms): 15 s on 60 vCPUs (AMD EPYC).", "r²SCAN+rVV10 relaxation of a slab in our DFT code, 3 runs (90 to 198 atoms): 74 to 1,244 s each on 16 vCPUs (AMD EPYC).", "r²SCAN+rVV10 single point of a slab in our DFT code, 3 runs (90 to 198 atoms): 32 to 308 s each on 16 vCPUs (AMD EPYC, Intel Xeon).", "r²SCAN+rVV10 relaxation of the film that starts from the table's slab in our DFT code (108 atoms): 540 s on 16 vCPUs (Intel Xeon).", "r²SCAN+rVV10 single point of the film that starts from the table's slab in our DFT code (108 atoms): 183 s on 16 vCPUs (Intel Xeon).", "HSE06 band edges of ThO₂, at listed points and over the zone, in our DFT code (3 atoms): 9 s on 16 vCPUs (Intel Xeon).", "HSE06 band edges of Sr₂In₂O₅, at listed points and over the zone, in our DFT code (18 atoms): 29 s on 16 vCPUs (Intel Xeon)."]}